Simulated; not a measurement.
{"formula": "Ba2MgSb2", "space_group": "Ibam", "property": "Bader charges", "method": {"name": "r²SCAN+rVV10, with Bader's analysis of the density", "program": "our DFT code", "known_error": "In our tests on over 100 crystals, our DFT code's and VASP's mean charges of an element differed by 0.01 e in the median, and by about 0.3 e at most, in perchlorates, where our DFT code's match a calculation with all the electrons."}, "notes": ["A Bader charge is not an oxidation state: in a salt it's usually smaller, and in an alloy it also counts how the atoms share the space.", "Our own script averages the atoms' charges, and gives any maximum of the density on a bond between two like atoms of a non-metal or metalloid to those atoms.", "The values leave out spin–orbit coupling.", "The remaining notes are on the crystal's structure and ground state.", "Without spin–orbit coupling, a narrow gap in r²SCAN+rVV10 of a compound of Sb, Te, Hg or Tl can be too wide as well as too narrow."], "values": {"mean_charges_e": {"Ba": 1.31, "Mg": 1.51, "Sb": -2.06}, "mean_basin_volumes_Å3": {"Ba": 31.6, "Mg": 7.5, "Sb": 58.3}}, "structure": {"cell": {"a": 7.424, "b": 14.312, "c": 7.047}, "sites": [["Ba", "8j", 0.1887, 0.3589, 0], ["Mg", "4a", 0, 0, 0.25], ["Sb", "8j", 0.2141, 0.1128, 0]], "relaxed_in": "r²SCAN+rVV10", "starting_structure": "a guess, made by putting other elements into another crystal's structure, and relaxing or resizing it with learned potentials"}, "ground_state": {"method": "r²SCAN+rVV10", "program": "our DFT code", "energy_above_hull_meV_per_atom": 0, "magnetic_order": "none"}, "run_times": {"this_property": ["Our DFT code, r²SCAN+rVV10 single point with Bader charges (10 atoms, 120 k-points): 32 s on 4 vCPUs (AMD EPYC)."]}}